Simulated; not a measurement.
{"series": "Diffusion of Na along the Σ5 (210)[001] symmetric tilt boundary of metals", "what_changes": "the host", "about": "These values are gathered from the members' own records, and the series may have further members that aren't given here. A pair of members is compared in the methods that have both. The methods disagree on it if two put it in opposite orders, each by more than any stated margin, and it's otherwise too close to tell if one is within that margin. Signs are counted likewise. A percentage is null where the mean size is within the margin. Agreement between methods doesn't show that they're right.", "quantities": [{"quantity": "activation energy in the easiest direction, in eV", "methods_and_checks": ["r²SCAN forms and saddles in the DFT code, from a learned potential's search, with the other methods as single points on those structures, scaled to their own lattices. They're at 0 K, with one defect in a small periodic cell. Each activation energy counts from the lowest state in its own cell, so a boundary that binds the mover can have a higher one than the crystal and still carry more. H, B, C, N and O were made to travel only as interstitials. This sort missed its lab check, of activation energies in metals. Differences between guests in one metal were off by 0.41 eV, or 148% of their measured size. Differences between metals' self-diffusion were off by 0.50 eV, or 54% of their measured size. Most guests' measurements are of the triple product, which includes segregation, and were compared with the route's top over the guest in the perfect crystal. The median of three of our higher-energy boundaries stood for a polycrystal. Each was taken in its easiest direction, though a real polycrystal needs the harder ones too."], "members": [{"member": "Cu (fcc)", "r²SCAN": 1.56, "PBEsol": 1.66, "RPBE": 1.35}, {"member": "Mo (bcc)", "r²SCAN": 2.51, "PBEsol": 2.52, "RPBE": 2.46}, {"member": "Ir (fcc)", "r²SCAN": 2.95, "PBEsol": 3.13, "RPBE": 2.79}], "agreement": {"margin": 0.05, "all methods": {"on_each_member's_sign": {"agree": 3, "disagree": 0}, "on_each_pair's_order": {"agree": 3, "disagree": 0}}, "PBEsol against r²SCAN": {"on_each_member's_sign": {"agree": 3, "disagree": 0}, "on_each_pair's_order": {"agree": 3, "disagree": 0}, "mean_difference": 0.0967, "mean_absolute_difference_as_percent_of_the_mean_size": 4.1, "mean_absolute_difference_in_changes_between_members_as_percent_of_their_mean_size": 12.2}, "RPBE against r²SCAN": {"on_each_member's_sign": {"agree": 3, "disagree": 0}, "on_each_pair's_order": {"agree": 3, "disagree": 0}, "mean_difference": -0.14, "mean_absolute_difference_as_percent_of_the_mean_size": 6.0, "mean_absolute_difference_in_changes_between_members_as_percent_of_their_mean_size": 11.5}}}, {"quantity": "segregation energy of the lowest state, in eV (negative where it's bound)", "methods_and_checks": ["r²SCAN forms and saddles in the DFT code, from a learned potential's search, with the other methods as single points on those structures, scaled to their own lattices. They're at 0 K, with one defect in a small periodic cell. Each activation energy counts from the lowest state in its own cell, so a boundary that binds the mover can have a higher one than the crystal and still carry more. H, B, C, N and O were made to travel only as interstitials. This sort missed its lab check, of activation energies in metals. Differences between guests in one metal were off by 0.41 eV, or 148% of their measured size. Differences between metals' self-diffusion were off by 0.50 eV, or 54% of their measured size. Most guests' measurements are of the triple product, which includes segregation, and were compared with the route's top over the guest in the perfect crystal. The median of three of our higher-energy boundaries stood for a polycrystal. Each was taken in its easiest direction, though a real polycrystal needs the harder ones too."], "members": [{"member": "Cu (fcc)", "r²SCAN": -1.43, "PBEsol": -1.42, "RPBE": -1.35}, {"member": "Mo (bcc)", "r²SCAN": -1.09, "PBEsol": -0.89, "RPBE": -1.01}, {"member": "Ir (fcc)", "r²SCAN": -1.02, "PBEsol": -1.06, "RPBE": -1.11}], "agreement": {"margin": 0.05, "all methods": {"on_each_member's_sign": {"agree": 3, "disagree": 0}, "on_each_pair's_order": {"agree": 2, "disagree": 1}}, "PBEsol against r²SCAN": {"on_each_member's_sign": {"agree": 3, "disagree": 0}, "on_each_pair's_order": {"agree": 2, "disagree": 1}, "mean_difference": 0.0567, "mean_absolute_difference_as_percent_of_the_mean_size": 7.1, "mean_absolute_difference_in_changes_between_members_as_percent_of_their_mean_size": 58.5}, "RPBE against r²SCAN": {"on_each_member's_sign": {"agree": 3, "disagree": 0}, "on_each_pair's_order": {"agree": 2, "disagree": 1}, "mean_difference": 0.0233, "mean_absolute_difference_as_percent_of_the_mean_size": 7.1, "mean_absolute_difference_in_changes_between_members_as_percent_of_their_mean_size": 41.5}}}, {"quantity": "activation energy in the easiest direction less the perfect crystal's, in eV", "methods_and_checks": ["r²SCAN forms and saddles in the DFT code, from a learned potential's search, with the other methods as single points on those structures, scaled to their own lattices. They're at 0 K, with one defect in a small periodic cell. Each activation energy counts from the lowest state in its own cell, so a boundary that binds the mover can have a higher one than the crystal and still carry more. H, B, C, N and O were made to travel only as interstitials. This sort missed its lab check, of activation energies in metals. Differences between guests in one metal were off by 0.41 eV, or 148% of their measured size. Differences between metals' self-diffusion were off by 0.50 eV, or 54% of their measured size. Most guests' measurements are of the triple product, which includes segregation, and were compared with the route's top over the guest in the perfect crystal. The median of three of our higher-energy boundaries stood for a polycrystal. Each was taken in its easiest direction, though a real polycrystal needs the harder ones too."], "members": [{"member": "Cu (fcc)", "r²SCAN": -0.05, "PBEsol": -0.06, "RPBE": -0.02}, {"member": "Mo (bcc)", "r²SCAN": -1.64, "PBEsol": -1.5, "RPBE": -1.26}, {"member": "Ir (fcc)", "r²SCAN": -1.18, "PBEsol": -1.33, "RPBE": -1.02}], "agreement": {"margin": 0.05, "all methods": {"on_each_member's_sign": {"agree": 2, "disagree": 0, "too_close_to_tell": 1}, "on_each_pair's_order": {"agree": 3, "disagree": 0}}, "PBEsol against r²SCAN": {"on_each_member's_sign": {"agree": 2, "disagree": 0, "too_close_to_tell": 1}, "on_each_pair's_order": {"agree": 3, "disagree": 0}, "mean_difference": -0.00667, "mean_absolute_difference_as_percent_of_the_mean_size": 10.5, "mean_absolute_difference_in_changes_between_members_as_percent_of_their_mean_size": 18.2}, "RPBE against r²SCAN": {"on_each_member's_sign": {"agree": 2, "disagree": 0, "too_close_to_tell": 1}, "on_each_pair's_order": {"agree": 3, "disagree": 0}, "mean_difference": 0.19, "mean_absolute_difference_as_percent_of_the_mean_size": 19.9, "mean_absolute_difference_in_changes_between_members_as_percent_of_their_mean_size": 22.0}}}, {"quantity": "activation energy of that mover's dilute flux in the easiest direction less the perfect crystal's, in eV (with the segregation energy counted)", "methods_and_checks": ["r²SCAN forms and saddles in the DFT code, from a learned potential's search, with the other methods as single points on those structures, scaled to their own lattices. They're at 0 K, with one defect in a small periodic cell. Each activation energy counts from the lowest state in its own cell, so a boundary that binds the mover can have a higher one than the crystal and still carry more. H, B, C, N and O were made to travel only as interstitials. This sort missed its lab check, of activation energies in metals. Differences between guests in one metal were off by 0.41 eV, or 148% of their measured size. Differences between metals' self-diffusion were off by 0.50 eV, or 54% of their measured size. Most guests' measurements are of the triple product, which includes segregation, and were compared with the route's top over the guest in the perfect crystal. The median of three of our higher-energy boundaries stood for a polycrystal. Each was taken in its easiest direction, though a real polycrystal needs the harder ones too."], "members": [{"member": "Cu (fcc)", "r²SCAN": -1.48, "PBEsol": -1.49, "RPBE": -1.37}, {"member": "Mo (bcc)", "r²SCAN": -2.73, "PBEsol": -2.39, "RPBE": -2.27}, {"member": "Ir (fcc)", "r²SCAN": -2.19, "PBEsol": -2.38, "RPBE": -2.13}], "agreement": {"margin": 0.05, "all methods": {"on_each_member's_sign": {"agree": 3, "disagree": 0}, "on_each_pair's_order": {"agree": 2, "disagree": 0, "too_close_to_tell": 1}}, "PBEsol against r²SCAN": {"on_each_member's_sign": {"agree": 3, "disagree": 0}, "on_each_pair's_order": {"agree": 2, "disagree": 0, "too_close_to_tell": 1}, "mean_difference": 0.0467, "mean_absolute_difference_as_percent_of_the_mean_size": 8.4, "mean_absolute_difference_in_changes_between_members_as_percent_of_their_mean_size": 42.4}, "RPBE against r²SCAN": {"on_each_member's_sign": {"agree": 3, "disagree": 0}, "on_each_pair's_order": {"agree": 3, "disagree": 0}, "mean_difference": 0.21, "mean_absolute_difference_as_percent_of_the_mean_size": 9.8, "mean_absolute_difference_in_changes_between_members_as_percent_of_their_mean_size": 32.0}}}]}